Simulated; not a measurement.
{"formula": "Al2(Se2O5)(SeO3)2", "space_group": "Pc", "property": "orbital make-up of the electronic states", "method": {"name": "r²SCAN, with Löwdin's projections of the states", "program": "our DFT code", "known_error": "In our tests on 61 crystals, our DFT code and VASP agreed within 0.05 eV on a centre and 1 point on a share nine times in ten, but another choice of orbitals often changes a share by 10 to 60% of itself, and typically moves a centre by 0.1 eV, or by 0.3 for an early metal's d and 0.7 for a metal's p."}, "notes": ["Our DFT code projects the states on free atoms' orbitals, made orthogonal by Löwdin's method, and our own script averages over energy, so counts and shares are approximate.", "A shell's centre is the mean energy of the middle 80% of its filled states, over all its element's atoms, and its marks are the means around their 10% and 90% points. Its count includes its share of the bonds, so a formally empty shell has one too.", "What a shell has below the lowest energy that is counted, as in the 2s bands of N, O and F, is left out, so its count can be short.", "Energies are from the valence-band top, and states are counted down to −12 eV. A shell may have gaps between its marks, so its centre is a mean and needn't be a level. Weight in a distant band can pull a mark far out, and the centre too.", "The shares of the highest filled and the lowest empty state are means over any states that are degenerate with them. Those within 0.3 eV can differ, since a flatter band nearby can outweigh that state.", "The rest of the states lies in shells that aren't named, such as most elements' outer s, or in no orbital, as between the atoms.", "These states are calculated without spin–orbit coupling, which would split Se 4p.", "The remaining notes are on the crystal's structure and ground state.", "The gap in r²SCAN is typically 20 to 30% too narrow, by our tests."], "structure": {"cell": {"a": 6.903, "b": 7.195, "c": 9.245, "beta": 99.07}, "sites": [["Al", "2a", 0, 0.2393, 0], ["Al", "2a", 0.3867, 0.254, 0.2319], ["Se", "2a", 0.0221, 0.4078, 0.7069], ["Se", "2a", 0.3152, 0.1232, 0.5393], ["Se", "2a", 0.5665, 0.3951, 0.941], ["Se", "2a", 0.8159, 0.1036, 0.2855], ["O", "2a", 0.1022, 0.2484, 0.5793], ["O", "2a", 0.1391, 0.3917, 0.1614], ["O", "2a", 0.156, 0.3643, 0.8697], ["O", "2a", 0.2409, 0.1217, 0.3598], ["O", "2a", 0.2406, 0.0998, 0.074], ["O", "2a", 0.4928, 0.3848, 0.3968], ["O", "2a", 0.5246, 0.3988, 0.1173], ["O", "2a", 0.57, 0.064, 0.261], ["O", "2a", 0.8151, 0.4325, 0.9654], ["O", "2a", 0.852, 0.1004, 0.1083], ["O", "2a", 0.8923, 0.1152, 0.8323]], "relaxed_in": "r²SCAN", "starting_structure": "a guess, made by putting other elements into another crystal's structure, and relaxing or resizing it with learned potentials"}, "values": {"filled_shells": {"Al 3p": {"electrons_per_atom": 0.7, "centre_eV": -4.8, "lower_mark_eV": -8.6, "upper_mark_eV": -1.9}, "Se 4p": {"electrons_per_atom": 2.1, "centre_eV": -4.94, "lower_mark_eV": -7.1, "upper_mark_eV": -1.2}, "O 2p": {"electrons_per_atom": 4.9, "centre_eV": -2.88, "lower_mark_eV": -6.7, "upper_mark_eV": -0.6}}, "shares_within_0.3_eV_of_the_valence_band_top_percent": {"O 2p": 78, "Se 4p": 10, "Al 3p": 1, "the rest": 11}, "shares_within_0.3_eV_of_the_conduction_band_bottom_percent": {"Se 4p": 58, "O 2p": 26, "the rest": 16}, "shares_of_the_highest_filled_state_percent": {"O 2p": 78, "Se 4p": 10, "the rest": 11}, "shares_of_the_lowest_empty_state_percent": {"Se 4p": 59, "O 2p": 26, "Al 3p": 1, "the rest": 15}}, "ground_state": {"method": "r²SCAN", "program": "our DFT code", "energy_above_hull_meV_per_atom": 0, "magnetic_order": "none"}, "run_times": {"this_property": ["Our DFT code, r²SCAN single point with density of states (34 atoms, 48 k-points, 384-point k-mesh for the density of states): 3.5 min on 16 vCPUs (AMD EPYC)."]}}